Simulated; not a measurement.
{"material": "R-3m CuRhO₂(01-12) on I-43m Ca₄Al₆O₁₃(100)", "family": "junctions of semiconductors and insulators", "design": {"substrate": "Ca4Al6O13", "film": "CuRhO2", "fit": 1}, "method": "One abrupt interface between two stoichiometric slabs in vacuum, at 0 K, with the film strained to the substrate. Indices are on the axes of each space group's standard setting. Each crystal was relaxed beforehand in r²SCAN+rVV10 in VASP. The learned potential PET-MAD ranked its faces and endings, and with D3 chose the arrangement, and but for magnetic metals and some other magnets set the film's thinning and inner displacements and each slab's far face, which DFT holds as they are. r²SCAN+rVV10 in our DFT code (PAW, 480 eV, dipole correction) relaxed up to 6 Å on each side of the interface, and the same atoms of each slab alone, for up to three pairs of endings. The values are those of the pair with the highest work of separation less the cost of its two cuts, which is the potential's less what the bare slabs gain in DFT. Band edges are those of the unstrained bulk crystals in HSE06, plus any spin–orbit shift from r²SCAN in VASP, lined up by the atoms' potentials in each slab's middle, and followed to the interface along any field there.", "check_against_measurements": {"summary": "The valence offsets were compared with published measurements on 103 pairs, whatever face was measured, and the conduction offsets on 40, many of them derived from measured gaps. They were 0.91 and 0.93 eV off (root mean square). Half of the valence offsets were within 0.38 eV, but 19 missed by over 1 eV, and the worst by 3.9 eV. Sorted afterwards, those with a face that is said to be made neutral by a partly filled plane, or with a warning of a field, did no better than predicting no change, and those with a gap of over 6 eV were about 1.2 eV off. The work and the dipole are unchecked. About a fifth of the library was added after this comparison: most of its magnets, ordered alloys and semimetals, every crystal of over 24 atoms, and those with Pr, Nd or a noble gas.", "properties": {"valence offset": {"bar": "missed, with a mean error in a change of 0.92 eV, against a bar of 0.35 and 1.76 for predicting no change", "least_change_taken_as_resolved": "0.95 eV"}, "conduction offset": {"bar": "missed, with a mean error in a change of 0.70 eV, against a bar of 0.35 and 1.42 for predicting no change", "least_change_taken_as_resolved": "0.95 eV"}}}, "known_limit": "Our DFT code often warns that a k-mesh, which is shifted off Γ, lacks the crystal's symmetry. For 107 bulk crystals with that warning, the HSE06 gaps were within 0.1 eV of VASP's. Its effect on the slabs is untested.", "warnings": ["Nothing tests how far the two crystals would react in time, or whether this interface could be grown. Other faces, endings or oxygen contents can give very different values."], "caution": "Some of these results are doubtful; see the notes after them.", "substrate": {"formula": "Ca4Al6O13", "space_group": "I-43m", "lattice_lengths_A": [8.784, 8.784, 8.784], "face": "(100)", "cells_in_the_ending": 1, "outer_planes_before_relaxing": "CaO, Al at 1.0 Å, CaO₃ at 1.9 Å, O₂ at 2.4 Å (the cut goes through a plane of Ca₂O₄, and leaves it partly filled, with CaO)", "on_the_relaxed_bare_face": "each element's outermost atom lies at a depth of 0.0 Å for O, 0.1 Å for Ca and 0.6 Å for Al", "hse06_gap_eV": 5.6, "r2scan_rvv10_gap_without_spin_orbit_coupling_eV": 4.43, "spin_orbit_coupling_included": false, "bare_ionisation_energy_eV": 6.26, "bare_electron_affinity_eV": 0.67}, "film": {"formula": "CuRhO2", "space_group": "R-3m", "lattice_lengths_A": [3.072, 3.072, 17.074], "face": "(01-12)", "cells_in_the_ending": 1, "outer_planes_before_relaxing": "O, CuRh at 0.5 Å, O at 1.1 Å, O at 2.5 Å", "on_the_relaxed_bare_face": "each element's outermost atom lies at a depth of 0.0 Å for O, 0.4 Å for Rh and 0.5 Å for Cu", "note": "The lattice lengths are the unstrained crystal's, and the bare levels the strained film's.", "hse06_gap_eV": 2.29, "r2scan_rvv10_gap_without_spin_orbit_coupling_eV": 1.0, "spin_orbit_coupling_included": true, "bare_ionisation_energy_eV": 5.62, "bare_electron_affinity_eV": 3.33}, "fit": "4 cells of CuRhO₂(01-12) on 1 of Ca₄Al₆O₁₃(100), with [4-1-3-1] along [001], in 77.2 Å² and 259 atoms; the film is strained by +4.2% and +1.1% in the plane and −3.0% along its normal", "values": {"valence_offset_eV": 2.15, "conduction_offset_eV": -1.16, "work_of_separation_J_per_m2": 1.08, "shortest_distance_across_A": 1.8, "interface_dipole_eV": 1.51, "alignment": "straddling (type I), with the lower conduction edge in CuRhO₂ and the higher valence edge in CuRhO₂"}, "standard_errors": {}, "definitions": {"valence_offset_eV": "The film's valence edge less the substrate's.", "conduction_offset_eV": "The film's conduction edge less the substrate's.", "work_of_separation_J_per_m2": "The energy to part the interface into two relaxed slabs, with the film still strained.", "shortest_distance_across_A": "The shortest distance between an atom of the substrate and one of the film.", "interface_dipole_eV": "How far joining raises the film's levels against the substrate's, from where a common vacuum level puts them."}, "search": ["the learned potential PET-MAD, with D3's dispersion, relaxed 32 placings, and has a work of separation of 1.13 J/m² for this one", "Ca₄Al₆O₁₃ ends, before relaxing and in one cell of its face, in CaO, Al at 1.0 Å, CaO₃ at 1.9 Å, O₂ at 2.4 Å (the cut goes through a plane of Ca₂O₄, and leaves it partly filled, with CaO)", "CuRhO₂ ends, before relaxing and in one cell of its face, in O, CuRh at 0.5 Å, O at 1.1 Å, O at 2.5 Å"], "other_endings": [], "bonding": "shortest distance across 1.80 Å (O–Al, the film's atom first); contacts within 1.17 times their covalent radii and 0.7 Å of both atoms' shortest: O–Al 1.3 per nm² at 1.80 Å, Rh–O 2.6 per nm² at 2.11–2.19 Å, O–Ca 1.3 per nm² at 2.20 Å, Cu–Ca 1.3 per nm² at 3.05 Å", "structure": {"cell_A": [[8.784, 0.0, 0.0], [0.0, 8.784, 0.0], [0.0, 0.0, 57.6]], "symbols": "O Ca Al Ca O O O O O Al Al Al Al O O O O O O O Ca Ca Al Al Ca Ca O O O O O O Al Al Al Al O O O O O O O Ca Ca Al Al Ca Ca O O O O O O Al Al Al Al O O O O O O O Ca Ca Al Al Ca Ca O O O O O O Al Al Al Al O O O O O O O Ca Ca Al Al Ca Ca O O O O O O Al Al Al Al O O O O O O Ca Al Ca O O Cu Rh O O Cu Rh O O Cu Rh O O Cu Rh O O Cu Rh O O Cu Rh O O Cu Rh O O Cu Rh O O Cu Rh O O Cu Rh O O Cu Rh O O Cu Rh O O Cu Rh O O Cu Rh O O Cu Rh O O Cu Rh O O Cu Rh O O Cu Rh O O Cu Rh O O Cu Rh O O Cu Rh O O Cu Rh O O Cu Rh O O Cu Rh O O Cu Rh O O Cu Rh O O Cu Rh O O Cu Rh O O Cu Rh O O Cu Rh O O Cu Rh O O Cu Rh O O Cu Rh O O Cu Rh O O Cu Rh O O Cu Rh O", "substrate_atoms": 115, "positions_from_the_learned_potential_A": [[0.8, 2.04, 6.9], [3.03, 1.89, 6.98], [0.29, 3.56, 7.47], [7.35, 1.17, 8.1], [4.99, 1.2, 8.0], [7.48, 3.46, 8.06], [1.29, 4.85, 7.91], [3.2, 3.09, 8.73], [5.71, 5.69, 8.56], [6.62, 4.37, 9.28], [4.61, 6.43, 9.58], [2.23, 4.42, 9.31], [4.48, 2.11, 9.42], [8.44, 0.33, 9.75], [3.15, 5.72, 10.08], [5.65, 3.17, 10.16], [3.62, 1.18, 10.64], [5.22, 7.58, 10.66], [1.28, 3.7, 10.61], [7.58, 5.14, 10.54], [7.53, 7.42, 10.77], [1.32, 1.42, 10.75], [0.0, 4.4, 11.56], [4.39, 8.78, 11.65], [2.99, 5.71, 12.43], [5.78, 3.04, 12.42], [0.77, 5.64, 12.54], [8.02, 3.18, 12.56], [3.18, 7.94, 12.61], [5.58, 0.81, 12.63], [7.55, 7.55, 13.01], [1.23, 1.23, 13.01], [2.2, 8.78, 13.8], [0.0, 2.2, 13.8], [6.59, 0.0, 13.8], [0.0, 6.59, 13.8], [4.39, 4.39, 13.8], [7.55, 1.23, 14.59], [1.23, 7.55, 14.59], [8.0, 5.62, 15.03], [0.79, 3.16, 15.03], [5.62, 8.0, 15.03], [3.16, 0.79, 15.03], [3.04, 3.04, 15.15], [5.74, 5.74, 15.15], [4.39, 0.0, 15.99], [0.0, 4.39, 15.99], [7.43, 1.35, 16.84], [1.35, 7.43, 16.84], [5.18, 1.23, 16.96], [3.6, 7.55, 16.96], [7.55, 3.6, 16.96], [1.23, 5.18, 16.96], [3.16, 3.16, 17.4], [5.62, 5.62, 17.4], [6.59, 4.39, 18.19], [4.39, 6.59, 18.19], [2.2, 4.39, 18.19], [4.39, 2.2, 18.19], [0.0, 0.0, 18.19], [3.16, 5.62, 18.98], [5.62, 3.16, 18.98], [3.6, 1.23, 19.42], [5.18, 7.55, 19.42], [1.23, 3.6, 19.42], [7.55, 5.18, 19.42], [7.43, 7.43, 19.54], [1.35, 1.35, 19.54], [0.0, 4.39, 20.39], [4.39, 0.0, 20.39], [3.04, 5.74, 21.23], [5.74, 3.04, 21.23], [0.79, 5.62, 21.35], [8.0, 3.16, 21.35], [3.16, 8.0, 21.35], [5.62, 0.79, 21.35], [7.55, 7.55, 21.8], [1.23, 1.23, 21.8], [2.2, 8.78, 22.58], [0.0, 2.2, 22.58], [6.59, 0.0, 22.58], [0.0, 6.59, 22.58], [4.39, 4.39, 22.58], [7.55, 1.23, 23.37], [1.23, 7.55, 23.37], [8.08, 5.71, 23.92], [0.74, 3.2, 23.83], [5.6, 7.93, 23.79], [3.2, 0.79, 23.79], [2.98, 3.03, 23.9], [5.82, 5.67, 24.03], [4.35, 8.68, 24.78], [8.73, 4.38, 24.87], [7.45, 1.4, 25.57], [1.11, 7.28, 25.54], [5.13, 1.05, 25.84], [3.47, 7.44, 25.72], [7.29, 3.69, 25.59], [1.03, 5.05, 26.07], [3.07, 3.31, 26.16], [5.55, 5.69, 26.36], [6.42, 4.31, 27.01], [4.06, 6.32, 26.87], [2.08, 4.31, 27.26], [4.15, 2.15, 26.87], [0.24, 0.17, 26.47], [3.12, 5.53, 28.04], [5.5, 2.97, 27.62], [3.55, 1.06, 28.08], [1.29, 3.31, 28.5], [7.52, 4.73, 28.27], [1.33, 0.85, 28.22], [8.31, 3.32, 28.79], [5.82, 0.84, 28.4], [7.95, 1.59, 28.66], [6.18, 5.26, 50.7], [3.02, 8.41, 50.18], [4.21, 5.03, 50.34], [4.33, 7.1, 49.94], [4.4, 4.84, 48.38], [5.71, 3.54, 47.98], [4.59, 6.85, 47.92], [2.58, 6.66, 47.46], [4.86, 6.58, 45.91], [6.14, 5.29, 45.44], [2.85, 6.39, 45.44], [3.03, 8.4, 44.97], [3.18, 6.06, 43.44], [4.46, 4.78, 42.97], [3.36, 8.07, 42.97], [5.74, 3.5, 42.5], [3.69, 7.75, 40.98], [4.97, 6.46, 40.51], [1.68, 7.56, 40.51], [6.26, 5.18, 40.04], [2.01, 7.23, 38.52], [3.29, 5.94, 38.05], [6.59, 4.85, 38.05], [4.58, 4.66, 37.58], [4.72, 2.32, 36.06], [3.81, 7.63, 35.58], [4.91, 4.33, 35.58], [5.09, 6.34, 35.11], [5.18, 4.08, 33.56], [2.04, 7.19, 33.01], [5.33, 6.08, 33.1], [3.34, 5.9, 32.57], [3.38, 3.67, 31.07], [6.87, 4.64, 30.85], [3.48, 5.7, 30.58], [3.76, 7.66, 30.3], [3.98, 3.06, 50.7], [0.82, 6.21, 50.18], [2.01, 2.83, 50.34], [2.13, 4.91, 49.94], [2.21, 2.64, 48.38], [3.51, 1.34, 47.98], [2.4, 4.65, 47.92], [0.39, 4.46, 47.46], [2.67, 4.38, 45.91], [3.94, 3.1, 45.44], [0.65, 4.2, 45.44], [0.84, 6.21, 44.97], [0.98, 3.87, 43.44], [2.26, 2.58, 42.97], [1.17, 5.88, 42.97], [3.55, 1.3, 42.5], [1.5, 5.55, 40.98], [2.78, 4.26, 40.51], [8.27, 5.36, 40.51], [4.06, 2.98, 40.04], [8.6, 5.03, 38.52], [1.1, 3.75, 38.05], [4.39, 2.65, 38.05], [2.38, 2.47, 37.58], [2.53, 0.13, 36.06], [1.61, 5.43, 35.58], [2.71, 2.14, 35.58], [2.9, 4.15, 35.11], [2.99, 1.9, 33.57], [8.65, 4.99, 33.09], [3.16, 3.9, 33.1], [1.17, 3.7, 32.67], [1.23, 1.42, 31.05], [4.63, 2.32, 30.92], [1.39, 3.51, 30.69], [1.5, 5.49, 30.39], [1.79, 0.86, 50.7], [7.41, 4.02, 50.18], [8.6, 0.64, 50.34], [8.72, 2.71, 49.94], [0.01, 0.45, 48.38], [1.32, 7.93, 47.98], [0.2, 2.45, 47.92], [6.98, 2.27, 47.46], [0.47, 2.19, 45.91], [1.75, 0.9, 45.44], [7.24, 2.0, 45.44], [7.42, 4.01, 44.97], [7.57, 1.67, 43.44], [0.07, 0.39, 42.97], [7.76, 3.68, 42.97], [1.35, 7.89, 42.5], [8.09, 3.35, 40.98], [0.58, 2.07, 40.51], [6.07, 3.17, 40.51], [1.87, 0.79, 40.04], [6.41, 2.84, 38.52], [7.68, 1.55, 38.05], [2.2, 0.46, 38.05], [0.18, 0.27, 37.58], [0.33, 6.72, 36.06], [8.2, 3.23, 35.58], [0.52, 8.73, 35.58], [0.7, 1.95, 35.11], [0.78, 8.45, 33.57], [6.45, 2.77, 33.15], [0.97, 1.68, 33.11], [7.75, 1.47, 32.75], [7.77, 8.03, 31.09], [2.58, 0.12, 30.89], [7.91, 1.31, 30.75], [8.13, 3.34, 30.57], [8.37, 7.45, 50.7], [5.22, 1.82, 50.18], [6.4, 7.22, 50.34], [6.53, 0.51, 49.94], [6.6, 7.04, 48.38], [7.9, 5.73, 47.98], [6.79, 0.26, 47.92], [4.78, 0.07, 47.46], [7.06, 8.78, 45.91], [8.34, 7.49, 45.44], [5.04, 8.59, 45.44], [5.23, 1.82, 44.97], [5.38, 8.26, 43.44], [6.65, 6.97, 42.97], [5.56, 1.49, 42.97], [7.94, 5.69, 42.5], [5.89, 1.16, 40.98], [7.17, 8.66, 40.51], [3.88, 0.97, 40.51], [8.45, 7.37, 40.04], [4.21, 0.64, 38.52], [5.49, 8.14, 38.05], [0.0, 7.04, 38.05], [6.77, 6.86, 37.58], [6.92, 4.52, 36.06], [6.0, 1.04, 35.58], [7.1, 6.53, 35.58], [7.29, 8.54, 35.11], [7.35, 6.24, 33.57], [4.26, 0.63, 33.1], [7.55, 8.26, 33.13], [5.54, 8.1, 32.73], [5.52, 5.84, 31.07], [0.28, 6.73, 30.87], [5.71, 7.82, 30.74], [5.9, 1.08, 30.57]], "relaxed_positions_A": [[0.8, 2.04, 6.9], [3.03, 1.89, 6.98], [0.29, 3.56, 7.47], [7.35, 1.17, 8.1], [4.99, 1.2, 8.0], [7.48, 3.46, 8.06], [1.29, 4.85, 7.91], [3.2, 3.09, 8.73], [5.71, 5.69, 8.56], [6.62, 4.37, 9.28], [4.61, 6.43, 9.58], [2.23, 4.42, 9.31], [4.48, 2.11, 9.42], [8.44, 0.33, 9.75], [3.15, 5.72, 10.08], [5.65, 3.17, 10.16], [3.62, 1.18, 10.64], [5.22, 7.58, 10.66], [1.28, 3.7, 10.61], [7.58, 5.14, 10.54], [7.53, 7.42, 10.77], [1.32, 1.42, 10.75], [0.0, 4.4, 11.56], [4.39, 8.78, 11.65], [2.99, 5.71, 12.43], [5.78, 3.04, 12.42], [0.77, 5.64, 12.54], [8.02, 3.18, 12.56], [3.18, 7.94, 12.61], [5.58, 0.81, 12.63], [7.55, 7.55, 13.01], [1.23, 1.23, 13.01], [2.2, 8.78, 13.8], [0.0, 2.2, 13.8], [6.59, 0.0, 13.8], [0.0, 6.59, 13.8], [4.39, 4.39, 13.8], [7.55, 1.23, 14.59], [1.23, 7.55, 14.59], [8.0, 5.62, 15.03], [0.79, 3.16, 15.03], [5.62, 8.0, 15.03], [3.16, 0.79, 15.03], [3.04, 3.04, 15.15], [5.74, 5.74, 15.15], [4.39, 0.0, 15.99], [0.0, 4.39, 15.99], [7.43, 1.35, 16.84], [1.35, 7.43, 16.84], [5.18, 1.23, 16.96], [3.6, 7.55, 16.96], [7.55, 3.6, 16.96], [1.23, 5.18, 16.96], [3.16, 3.16, 17.4], [5.62, 5.62, 17.4], [6.59, 4.39, 18.19], [4.39, 6.59, 18.19], [2.2, 4.39, 18.19], [4.39, 2.2, 18.19], [0.0, 0.0, 18.19], [3.16, 5.62, 18.98], [5.62, 3.16, 18.98], [3.6, 1.23, 19.42], [5.18, 7.55, 19.42], [1.23, 3.6, 19.42], [7.55, 5.18, 19.42], [7.43, 7.43, 19.54], [1.35, 1.35, 19.54], [0.0, 4.39, 20.39], [4.39, 0.0, 20.39], [3.04, 5.74, 21.23], [5.74, 3.04, 21.23], [0.79, 5.62, 21.35], [8.0, 3.16, 21.35], [3.16, 8.0, 21.35], [5.62, 0.79, 21.35], [7.55, 7.55, 21.8], [1.23, 1.23, 21.8], [2.2, 8.78, 22.58], [0.0, 2.2, 22.58], [6.59, 0.0, 22.58], [0.0, 6.59, 22.58], [4.39, 4.39, 22.58], [7.55, 1.23, 23.37], [1.23, 7.55, 23.37], [8.08, 5.72, 23.93], [0.74, 3.2, 23.83], [5.6, 7.93, 23.79], [3.2, 0.79, 23.79], [2.99, 3.03, 23.92], [5.82, 5.67, 24.0], [4.35, 8.68, 24.77], [8.73, 4.38, 24.87], [7.46, 1.39, 25.57], [1.1, 7.28, 25.55], [5.13, 1.05, 25.83], [3.46, 7.43, 25.71], [7.28, 3.68, 25.56], [1.04, 5.04, 26.07], [3.06, 3.29, 26.19], [5.53, 5.67, 26.33], [6.42, 4.3, 26.98], [4.05, 6.31, 26.84], [2.08, 4.3, 27.28], [4.16, 2.14, 26.89], [0.29, 0.23, 26.44], [3.13, 5.54, 28.05], [5.51, 2.96, 27.63], [3.57, 1.03, 28.08], [1.29, 3.3, 28.52], [7.54, 4.72, 28.22], [1.36, 0.88, 28.2], [8.31, 3.32, 28.77], [5.84, 0.81, 28.41], [7.95, 1.58, 28.66], [6.18, 5.26, 50.7], [3.02, 8.41, 50.18], [4.21, 5.03, 50.34], [4.33, 7.11, 49.94], [4.4, 4.84, 48.38], [5.71, 3.54, 47.98], [4.59, 6.85, 47.92], [2.58, 6.66, 47.46], [4.86, 6.58, 45.91], [6.14, 5.3, 45.44], [2.85, 6.4, 45.44], [3.03, 8.41, 44.97], [3.18, 6.07, 43.45], [4.46, 4.78, 42.97], [3.36, 8.08, 42.98], [5.74, 3.5, 42.5], [3.69, 7.75, 40.98], [4.97, 6.46, 40.51], [1.68, 7.56, 40.51], [6.26, 5.18, 40.04], [2.01, 7.23, 38.52], [3.29, 5.95, 38.05], [6.59, 4.85, 38.05], [4.58, 4.67, 37.58], [4.72, 2.33, 36.06], [3.81, 7.63, 35.58], [4.91, 4.34, 35.59], [5.09, 6.35, 35.12], [5.17, 4.08, 33.57], [2.03, 7.18, 33.03], [5.33, 6.08, 33.1], [3.34, 5.9, 32.58], [3.37, 3.67, 31.07], [6.86, 4.63, 30.88], [3.46, 5.7, 30.58], [3.75, 7.66, 30.31], [3.98, 3.06, 50.7], [0.82, 6.22, 50.18], [2.01, 2.83, 50.34], [2.13, 4.91, 49.94], [2.2, 2.65, 48.38], [3.51, 1.34, 47.98], [2.39, 4.65, 47.92], [0.39, 4.47, 47.46], [2.66, 4.39, 45.91], [3.94, 3.1, 45.44], [0.65, 4.2, 45.44], [0.84, 6.21, 44.97], [0.98, 3.87, 43.45], [2.26, 2.59, 42.97], [1.17, 5.88, 42.98], [3.55, 1.3, 42.5], [1.5, 5.55, 40.98], [2.78, 4.27, 40.51], [8.27, 5.37, 40.51], [4.06, 2.98, 40.04], [8.6, 5.04, 38.52], [1.1, 3.75, 38.05], [4.39, 2.66, 38.05], [2.38, 2.47, 37.58], [2.53, 0.13, 36.06], [1.61, 5.43, 35.58], [2.71, 2.14, 35.59], [2.89, 4.15, 35.12], [2.98, 1.9, 33.57], [8.64, 4.99, 33.11], [3.16, 3.9, 33.1], [1.16, 3.7, 32.68], [1.21, 1.43, 31.07], [4.63, 2.35, 30.9], [1.37, 3.52, 30.7], [1.49, 5.49, 30.39], [1.79, 0.87, 50.7], [7.41, 4.02, 50.18], [8.6, 0.64, 50.34], [8.72, 2.71, 49.94], [0.01, 0.45, 48.38], [1.31, 7.93, 47.98], [0.2, 2.46, 47.92], [6.98, 2.27, 47.46], [0.47, 2.19, 45.91], [1.75, 0.9, 45.44], [7.24, 2.0, 45.44], [7.42, 4.01, 44.97], [7.57, 1.67, 43.45], [0.07, 0.39, 42.97], [7.75, 3.69, 42.98], [1.35, 7.89, 42.5], [8.09, 3.36, 40.98], [0.58, 2.07, 40.51], [6.07, 3.17, 40.51], [1.86, 0.79, 40.04], [6.4, 2.84, 38.52], [7.68, 1.56, 38.05], [2.2, 0.46, 38.05], [0.18, 0.27, 37.58], [0.33, 6.72, 36.06], [8.2, 3.24, 35.58], [0.52, 8.73, 35.59], [0.7, 1.95, 35.12], [0.78, 8.45, 33.58], [6.46, 2.78, 33.17], [0.97, 1.68, 33.12], [7.75, 1.47, 32.76], [7.76, 8.04, 31.11], [2.55, 0.12, 30.9], [7.9, 1.31, 30.75], [8.12, 3.34, 30.56], [8.37, 7.45, 50.7], [5.22, 1.83, 50.18], [6.4, 7.23, 50.34], [6.53, 0.52, 49.94], [6.6, 7.04, 48.38], [7.9, 5.74, 47.98], [6.79, 0.26, 47.92], [4.78, 0.07, 47.46], [7.06, 8.78, 45.91], [8.33, 7.49, 45.44], [5.04, 8.59, 45.44], [5.23, 1.82, 44.97], [5.38, 8.26, 43.45], [6.65, 6.98, 42.97], [5.56, 1.49, 42.98], [7.94, 5.7, 42.5], [5.89, 1.16, 40.98], [7.17, 8.66, 40.51], [3.88, 0.97, 40.51], [8.45, 7.38, 40.04], [4.21, 0.64, 38.52], [5.49, 8.14, 38.05], [0.0, 7.05, 38.05], [6.77, 6.86, 37.58], [6.92, 4.52, 36.06], [6.0, 1.04, 35.58], [7.1, 6.53, 35.59], [7.29, 8.54, 35.12], [7.35, 6.25, 33.58], [4.27, 0.64, 33.09], [7.55, 8.26, 33.13], [5.55, 8.1, 32.73], [5.52, 5.84, 31.07], [0.27, 6.73, 30.88], [5.68, 7.84, 30.76], [5.89, 1.09, 30.59]], "largest_force_eV_per_A": 0.067}, "notes_on_the_results": {"warnings": ["Ca₄Al₆O₁₃'s bare levels, and so the dipole, are those of its partly filled plane, and may be far from a real surface's. So may the line-up, where the crystals hardly bond.", "The joined cell has rearranged, moving an atom of Ca in Ca₄Al₆O₁₃ by 2.8 Å, and another search could end elsewhere.", "Alone, the slab of Ca₄Al₆O₁₃ has rearranged, moving an atom of Ca by 1.4 Å. Its bare levels are that slab's, and the work is measured against it."]}, "run_times": ["structure search with the learned potential PET-MAD and D3 (259 atoms): 832 s on 16 vCPUs (AMD EPYC).", "r²SCAN+rVV10 potentials and edges of a bulk crystal in our DFT code, 2 runs (4 to 23 atoms): 7 to 21 s each on 16 vCPUs (AMD EPYC, Intel Xeon).", "HSE06 band edges of a bulk crystal in our DFT code, 2 runs (4 to 23 atoms): 7 to 90 s each on 16 vCPUs (AMD EPYC).", "r²SCAN+rVV10 relaxation of a slab in our DFT code, 3 runs (115 to 259 atoms): 75 to 1,279 s each on 16 vCPUs (AMD EPYC).", "r²SCAN+rVV10 single point of a slab in our DFT code (259 atoms): 485 s on 60 vCPUs (Intel Xeon).", "r²SCAN+rVV10 single point of a slab in our DFT code, 2 runs (115 to 144 atoms): 117 to 220 s each on 16 vCPUs (AMD EPYC)."]}